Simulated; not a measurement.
{"film": "amorphous In–Ga–Zn oxide (In:Ga:Zn = 1:3:2)", "defect": "one H in an oxygen vacancy", "series": "Single H atoms in oxygen vacancies in amorphous In–Ga–Zn oxide (In:Ga:Zn = 1:3:2), from site to site", "method": "Plane-wave PAW DFT in our DFT code, at the one k-point (¼, ¼, ¼) and at the film's own fixed lattice. r²SCAN found the structures, with the middle of a smooth cutoff at 330 eV in the searches and then at 540 eV. HSE06, DD-PBE0 and HISS are single points at those structures, at 510 eV. DD-PBE0 has 1/ε∞ = 0.294 of exact exchange, by the film's calculated ε∞, and HISS is a double range-separated hybrid. An even number of electrons was relaxed without spin, and then tested for a lower magnetic state in r²SCAN, but in the hybrids only at saddles with a narrow gap. \"HSE06, relaxed\" is no single point, but has each structure converged again in HSE06. At each charge DFT relaxed starting structures about the site, and for a full shell that stayed there a learned potential proposed more. The lowest form at the site was taken, which needn't be the lowest in the cell. Where hops were searched, it then settled, step by step, into any lower minimum that it reaches with its electrons kept, either over less than 0.2 eV or, if that minimum is no hop away, by a way no higher than its lowest hop. Values are for the settled form unless they say otherwise. Only forms with the H on metal were searched, and a hydroxyl beside trapped electrons may lie lower. Further electrons count as the defect's if a metal within 4.2 Å of the H has a good share of them, so their trap may be a new bond beside it. Some starts at −1 moved metals or an O by 1 to 3 Å to make room for one, and how fast such a form arises is unknown. The learned potential followed up only the first round of those starts, and only where that gave a new or lower form. A hop moves an O or H by over 1.5 Å to another site, or changes what an H is bonded to. It keeps any trapped electrons at every minimum and saddle on its way, and in r²SCAN has a barrier back of at least 0.15 eV. Its barrier is r²SCAN's highest saddle over the start, with no zero-point energy or correction for images. Where it has several, those within 0.1 eV of that one were tested too, and some lower ones, as where its prefactor is large. Its rate adds the waiting time over any of them that lengthens the wait by a quarter or more in some method. An untested one may still be the slowest. A rate is along that one way, and counts no time in any minimum but the start. A hop's end may fall further. A single hop may be undone, so these aren't the activation energies of diffusion. Climbing-image nudged elastic bands (NEBs) ran towards the likeliest neighbouring minima. A saddle was sought at each hump, and any that converged was relaxed down both sides, until saddles, or NEBs with no hump, joined the two ends, or a few rounds had run. The lowest hops found are given, with each sort of end in turn. Rates are from harmonic transition-state theory with quantum modes and no thermal expansion, times Skodje and Truhlar's tunnelling factor for a parabolic barrier. A prefactor is one saddle's rate divided by exp(−barrier/kT), so it includes the zero-point energy, which the barrier leaves out. Every method's rate has r²SCAN's prefactor, in which any other mode within 15 cm⁻¹ of zero counts as 15. The modes are the whole cell's, at the lower cutoff. Structures and charges are r²SCAN's. In, Ga and Zn count as bonded to O within 2.65, 2.35 and 2.5 Å, and to H within 2.45, 2.2 and 2.25. A bond to O is broken or made if it passes that by 0.15 Å on both sides. Coordinates are in Å from the O, the vacant site, the H or the middle of two H.", "film's_making": "The film is modelled by 8 cubic, periodic and stoichiometric cells of 168 atoms, with no surface and no hydrogen of their own. A learned potential cooled each from a melt, at 10 K/ps from 1,900 to 700 K, at no pressure. r²SCAN relaxed the cells to zero pressure, though a cube keeps a shear stress of about 1 GPa, and aged them: it put a vacancy (neutral, and +2) or a proton at each O, or a hydride beside each metal atom, relaxed, undid that and relaxed again, and kept any form that was over 0.04 eV lower with no O–O or metal–metal bond. A wider search can still find lower ones. A sputtered or ALD film isn't made so, and its structure may differ.", "known_errors": "At 34 sites r²SCAN's search was repeated with twice the effort and another seed. Of their 50 lowest barriers, 37 stayed within 0.05 eV. The rest moved by a median of 24%, and three several-fold, mostly as the defect began in another form. At the full cutoff and with opposite finite differences, 12 hops' r²SCAN prefactors moved by 0.08 of a decade (root mean square; 20%), but the harmonic approximation itself wasn't tested. Converged again in cells eight times as large, in r²SCAN at the lower cutoff, 61 barriers moved by 0.10 eV (root mean square; 12% of their mean), and most where the defect rearranges the film widely. Nine more had saddles whose filled level lay over r²SCAN's conduction edge or within 0.3 eV of it, and at least four of those ionised. Even with their electrons kept at the defect, the nine fell by 25% on average (17% in HSE06 at those structures), and two by over 75%. At the same structures, 31 r²SCAN barriers differed in VASP by 0.05 eV (root mean square; 6%). Against the RPA at the same structures, 36 barriers of defects with H were on average 12% lower in r²SCAN, and 7 to 8% in HSE06 and DD-PBE0, while HISS's scattered by 12%. For 24 of bare vacancies, the root mean square difference was 5% in HSE06 and DD-PBE0, 10% in r²SCAN and 14% in HISS.", "lab_check": "We found no measured barrier or rate that is known to be this defect's, so these values are unchecked. Models of films' anneals and transistors' drift that were built on like calculations have missed their tests against measurements.", "cell": {"atoms": "In12 Ga36 Zn24 O96", "side_Å": 12.77, "film's_density_g/cm³": 5.48}, "site": "cell 6, site 122 (Ga2Zn2), an O that was chosen at random, apart from its cell's others", "charges": [{"charge": "+1", "start": {"vacant_O_site_in_the_perfect_film": {"its_metals_(and_how_many_O_each_has)": "Ga at 1.84 Å (4 O), Zn at 1.98 Å (4 O), Ga at 2.01 Å (5 O), Zn at 2.16 Å (5 O)", "Bader_charge_e": -1.31, "electron's_potential_energy_over_the_mean_at_O_eV": -0.49}, "hydrogen_is": "H on metal", "hydrogen": [{"nearest_O_Å": 2.508, "its_metals": "Ga at 1.61 Å (3 O), Zn at 1.84 Å (4 O)", "Bader_charge_e": -0.45}]}, "search": "36 relaxations at neighbouring places, 25 NEBs and 26 saddles", "hops": [{"hop": "H moves among the metals", "saddles_on_the_way": 1, "at_the_highest": "a rearrangement on the way", "H_moves_Å": [1.7], "film's_change": {"furthest_move": "O by 1.08 Å", "move_over_0.5_Å": "6 O, 1 Ga and 1 Zn", "bonds_broken": "1 Ga–O and 2 Zn–O", "bonds_made": "1 Ga–O and 2 Zn–O"}, "saddle": {"its_unstable_mode_moves_most": "Ga", "hydrogen": [{"nearest_O_Å": 2.253, "its_metals": "Ga at 1.56 Å (3 O), Zn at 2.11 Å (4 O), Zn at 2.21 Å (4 O)", "Bader_charge_e": -0.4}], "moving_O's_metals": "Ga at 1.84 Å (4 O), Zn at 2.15 Å (4 O), In at 2.27 Å (6 O)", "atoms_within_3.5_Å_of_the_moving_O_xyz": "O 0.00 0.00 0.00; Ga 1.59 0.91 0.21; Zn 0.48 -1.55 -1.40; In -0.47 -1.81 1.28; Ga -1.53 2.08 0.23; O 1.52 -2.25 0.45; H -2.53 1.08 -0.42; O -1.28 -2.41 -0.70; O 1.83 1.68 -1.44; O -2.56 -0.83 1.28; O 1.71 1.58 1.91; O 3.16 -0.07 0.07; Ga -2.86 -1.47 -0.51; Zn 1.25 0.00 3.08; O -0.62 3.14 1.36", "imaginary_wavenumber_cm⁻¹": 116}, "end": {"hydrogen_is": "H on metal", "hydrogen": [{"nearest_O_Å": 2.146, "its_metals": "Ga at 1.51 Å (3 O)", "Bader_charge_e": -0.28}]}, "end_over_the_start_eV": {"r²SCAN": 0.65, "HSE06": 0.68, "DD-PBE0": 0.68, "HISS": 0.67, "HSE06, relaxed": 0.69}, "barrier_eV": {"r²SCAN": 0.87, "HSE06": 0.91, "DD-PBE0": 0.94, "HISS": 1.03, "HSE06, relaxed": 0.91}, "barrier's_range_across_methods": {"eV": 0.16, "percent_of_their_mean": 17}, "zero-point_change_eV": -0.06, "rates": {"100 °C": {"prefactor_THz": 420.0, "log10_of_the_rate_per_second": {"r²SCAN": 2.9, "HSE06": 2.3, "DD-PBE0": 1.9, "HISS": 0.7, "HSE06, relaxed": 2.3}, "range_in_decades": 2.2, "H's_rate_over_D's": 1.0}, "250 °C": {"prefactor_THz": 380.0, "log10_of_the_rate_per_second": {"r²SCAN": 6.2, "HSE06": 5.8, "DD-PBE0": 5.5, "HISS": 4.7, "HSE06, relaxed": 5.8}, "range_in_decades": 1.6, "H's_rate_over_D's": 1.0}, "400 °C": {"prefactor_THz": 370.0, "log10_of_the_rate_per_second": {"r²SCAN": 8.1, "HSE06": 7.8, "DD-PBE0": 7.5, "HISS": 6.9, "HSE06, relaxed": 7.7}, "range_in_decades": 1.2, "H's_rate_over_D's": 1.0}}}, {"hop": "from H on metal to a hydroxyl", "saddles_on_the_way": 1, "H_moves_Å": [2.43], "film's_change": {"furthest_move": "Ga by 0.37 Å", "bonds_broken": "1 Zn–O"}, "saddle": {"its_unstable_mode_moves_most": "H", "hydrogen": [{"nearest_O_Å": 1.381, "next_O_Å": 2.44, "between_those_O_Å": 2.85, "nearest_O's_metals": "Ga at 1.96 Å (4 O), Ga at 2.04 Å (5 O), In at 2.20 Å (6 O)", "its_metals": "Ga at 1.80 Å (3 O), Zn at 1.84 Å (3 O)", "Bader_charge_e": -0.04}], "atoms_within_3.5_Å_of_the_moving_H_xyz": "H 0.00 0.00 0.00; O 0.03 -1.33 0.38; Ga 1.03 1.34 -0.63; Zn -1.70 0.71 0.02; Ga -0.35 -1.80 -1.49; O 2.37 -0.01 -0.57; Ga -0.72 -1.18 2.27; O -2.32 -0.57 1.45; O 0.17 0.37 2.77; O -0.65 -0.52 -2.81; In 2.07 -2.15 0.35; O -1.73 2.27 1.18; Zn -0.04 2.25 2.13; O 1.41 2.69 0.65; O -3.20 0.18 -1.02; O 1.25 -2.70 -1.65; O -1.83 -2.77 -1.10", "imaginary_wavenumber_cm⁻¹": 1174}, "end": {"hydrogen_is": "a hydroxyl", "hydrogen": [{"nearest_O_Å": 0.974, "next_O_Å": 2.1, "between_those_O_Å": 2.76, "nearest_O's_metals": "Ga at 2.05 Å (4 O), Ga at 2.14 Å (5 O), In at 2.25 Å (6 O)", "Bader_charge_e": 0.57}], "trapped_electrons": {"of_the_highest_filled_level": "Ga with 3 O has 20% (and gains 0.73 e), Zn with 3 O has 16% (and gains 0.41 e)", "closest_of_those_metals": "Ga–Zn at 2.63 Å, against 3.37 in the perfect film"}}, "end_over_the_start_eV": {"r²SCAN": 0.38, "HSE06": 0.33, "DD-PBE0": 0.38, "HISS": 0.55, "HSE06, relaxed": 0.33}, "barrier_eV": {"r²SCAN": 1.04, "HSE06": 1.1, "DD-PBE0": 1.17, "HISS": 1.35, "HSE06, relaxed": 1.1}, "barrier's_range_across_methods": {"eV": 0.3, "percent_of_their_mean": 26}, "zero-point_change_eV": -0.08, "rates": {"100 °C": {"prefactor_THz": 150.0, "log10_of_the_rate_per_second": {"r²SCAN": 0.1, "HSE06": -0.7, "DD-PBE0": -1.6, "HISS": -4.0, "HSE06, relaxed": -0.7}, "range_in_decades": 4.1, "H's_rate_over_D's": 3.3}, "250 °C": {"prefactor_THz": 54.0, "log10_of_the_rate_per_second": {"r²SCAN": 3.7, "HSE06": 3.1, "DD-PBE0": 2.5, "HISS": 0.8, "HSE06, relaxed": 3.1}, "range_in_decades": 2.9, "H's_rate_over_D's": 2.1}, "400 °C": {"prefactor_THz": 36.0, "log10_of_the_rate_per_second": {"r²SCAN": 5.7, "HSE06": 5.3, "DD-PBE0": 4.8, "HISS": 3.5, "HSE06, relaxed": 5.3}, "range_in_decades": 2.3, "H's_rate_over_D's": 1.8}}}, {"hop": "from H on metal to a hydroxyl", "saddles_on_the_way": 1, "H_moves_Å": [2.96], "film's_change": {"furthest_move": "Ga by 0.59 Å", "move_over_0.5_Å": "1 Ga", "bonds_broken": "1 Zn–O", "bonds_made": "1 Ga–O"}, "saddle": {"its_unstable_mode_moves_most": "H", "hydrogen": [{"nearest_O_Å": 1.363, "next_O_Å": 2.61, "between_those_O_Å": 3.06, "nearest_O's_metals": "Ga at 1.83 Å (4 O), Zn at 1.95 Å (4 O), In at 2.30 Å (6 O)", "its_metals": "Ga at 1.68 Å (3 O)", "Bader_charge_e": 0.07}], "atoms_within_3.5_Å_of_the_moving_H_xyz": "H 0.00 0.00 0.00; O 0.42 1.21 -0.48; Ga -0.04 -0.94 1.39; Zn 0.61 2.21 1.18; Ga -0.37 1.43 -2.12; O 0.23 0.66 2.52; O -1.39 -0.05 -2.52; Zn -2.66 -0.48 -1.11; O 2.92 -0.64 -0.44; O 1.45 -2.02 1.91; In 2.59 1.33 -1.23; O -1.32 -2.28 1.90; O -2.06 -2.39 -1.05; Ga 2.98 -1.14 1.30; O 1.29 1.25 -2.97; O 2.55 2.32 0.59", "imaginary_wavenumber_cm⁻¹": 1062}, "end": {"hydrogen_is": "a hydroxyl", "hydrogen": [{"nearest_O_Å": 0.981, "next_O_Å": 1.98, "between_those_O_Å": 2.93, "nearest_O's_metals": "Ga at 1.94 Å (4 O), Ga at 2.14 Å (3 O), Zn at 2.24 Å (4 O)", "Bader_charge_e": 0.6}], "trapped_electrons": {"of_the_highest_filled_level": "Ga with 3 O has 23% (and gains 0.78 e), Zn with 3 O has 15% (and gains 0.36 e)", "closest_of_those_metals": "Ga–Zn at 2.50 Å, against 3.37 in the perfect film"}}, "end_over_the_start_eV": {"r²SCAN": 0.36, "HSE06": 0.36, "DD-PBE0": 0.44, "HISS": 0.66, "HSE06, relaxed": 0.36}, "barrier_eV": {"r²SCAN": 1.31, "HSE06": 1.32, "DD-PBE0": 1.34, "HISS": 1.38, "HSE06, relaxed": 1.32}, "barrier's_range_across_methods": {"eV": 0.07, "percent_of_their_mean": 6}, "zero-point_change_eV": -0.02, "rates": {"100 °C": {"prefactor_THz": 30.0, "log10_of_the_rate_per_second": {"r²SCAN": -4.2, "HSE06": -4.4, "DD-PBE0": -4.6, "HISS": -5.2, "HSE06, relaxed": -4.3}, "range_in_decades": 1.0, "H's_rate_over_D's": 3.0}, "250 °C": {"prefactor_THz": 16.0, "log10_of_the_rate_per_second": {"r²SCAN": 0.6, "HSE06": 0.5, "DD-PBE0": 0.3, "HISS": -0.1, "HSE06, relaxed": 0.5}, "range_in_decades": 0.7, "H's_rate_over_D's": 2.0}, "400 °C": {"prefactor_THz": 13.0, "log10_of_the_rate_per_second": {"r²SCAN": 3.3, "HSE06": 3.2, "DD-PBE0": 3.1, "HISS": 2.7, "HSE06, relaxed": 3.2}, "range_in_decades": 0.6, "H's_rate_over_D's": 1.7}}}]}], "note_on_the_runs": "A run of rough relaxations has up to four, with the time of all and the steps of the longest.", "run_times": ["rough r²SCAN relaxations of a search, in our DFT code, 9 runs (168 atoms): 266 to 638 s each on 8 vCPUs (AMD EPYC).", "rough r²SCAN bands, with their saddles and descents, in our DFT code, 25 runs (168 atoms): 97 to 1,747 s each on 8 vCPUs (AMD EPYC, Intel Xeon).", "r²SCAN saddle search and single point, in our DFT code, 3 runs (168 atoms): 275 to 339 s each on 8 vCPUs (AMD EPYC).", "single points in HSE06, DD-PBE0, HISS, with the search for lower states, in our DFT code, 5 runs (168 atoms): 37 to 56 s each on one H200.", "HSE06 saddle search and single point, in our DFT code, 3 runs (168 atoms): 27 to 43 s each on one H200.", "r²SCAN relaxation and single point, in our DFT code, 3 runs (168 atoms): 206 to 276 s each on 8 vCPUs (AMD EPYC).", "single points in HSE06, DD-PBE0, HISS, with the search for lower states, in our DFT code (168 atoms): 46 s on one H100.", "HSE06 relaxation and single point, in our DFT code, 3 runs (168 atoms): 25 to 31 s each on one H200.", "the whole cell's rough r²SCAN force constants, by finite differences, in our DFT code, 4 runs (168 atoms): 160 to 176 s each on one H200."]}